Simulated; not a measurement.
{"series": "Wet etching by HF₂⁻, with 1 further water molecule: SiF₃ bound to N", "what_changes": "the group that leaves", "about": "These values are gathered from the members' own records, and the series may have further members that aren't given here. A pair of members is compared in the methods that have both. The methods disagree on it if two put it in opposite orders, each by more than any stated margin, and it's otherwise too close to tell if one is within that margin. Signs are counted likewise. A percentage is null where the mean size is within the margin. Agreement between methods doesn't show that they're right.", "quantities": [{"quantity": "the free-energy barrier at 25 °C, in kJ/mol, as the largest rise from the separate reactants, their complex or an intermediate", "methods_and_checks": ["Each cluster is a free molecule, whose name gives the bond that breaks after a dash, or as atoms 1 and 2 of its SMILES, and one step's rate isn't a film's etch rate. The functionals' values are def2-TZVPD single points by PySCF 2.15.1, in SMD water unless another continuum is named, on B3LYP-D4's structures, which a learned potential proposed, and with B3LYP-D4's vibrations. Any CCSD(T) is Psi4 1.11's DLPNO, with MP2's correction to the basis limit and ωB97M-V's solvation. The separate reactants are the cluster alone, and the etchant with its waters, each at 1 mol/L but for water, which is pure. Every method's barrier is along the path whose top is the lowest found by ωB97M-V, though it may start from a minimum beside that path, and every method's highest free energy is on that same path, which needn't be the lowest by the other methods. These calculations missed their check against measurements. ωB97M-V's barriers are 13 kJ/mol (17%) off on average for molecules in water, and order 49 of 53 clearly different pairs rightly, but its differences are about as far off as the measured ones are large. Against films' etch rates it's 27 kJ/mol (30%) off for Si, Ge and their compounds, and 44 (54%) too low for metals' oxides. It orders only 24 of 35 clear pairs of films rightly, and wrongly makes nitride faster than silica in dilute HF, and Ge slower than Si in H₂O₂.", "The continuum alone hydrates a small ion too weakly, so with few waters the separate reactants lie too high, by tens of kJ/mol where there are none, and the levels above them are too low. The barrier can still be much higher, with so little water to carry a proton or hydrate the group that leaves."], "members": [{"member": "SiF₃–NHSiH₃", "note": "Associative. Its record lists a doubt.", "ωB97M-V": 34.6, "PBE0-D3(BJ)": 31.7, "r²SCAN-D4": 28.2, "LC-ωPBE-D3(BJ)": 30.5, "CCSD(T)": 37.8, "ωB97M-V in C-PCM": 36.7}, {"member": "SiF₃–N(SiH₃)₂", "note": "Associative.", "ωB97M-V": 45.9, "PBE0-D3(BJ)": 50.6, "r²SCAN-D4": 43.9, "LC-ωPBE-D3(BJ)": 49.4, "CCSD(T)": 49.4, "ωB97M-V in C-PCM": 47.8}], "agreement": {"margin": 4.0, "all methods": {"on_each_member's_sign": {"agree": 2, "disagree": 0}, "on_each_pair's_order": {"agree": 1, "disagree": 0}}, "PBE0-D3(BJ) against ωB97M-V": {"on_each_member's_sign": {"agree": 2, "disagree": 0}, "on_each_pair's_order": {"agree": 1, "disagree": 0}, "mean_difference": 0.9, "mean_absolute_difference_as_percent_of_the_mean_size": 9.4, "mean_absolute_difference_in_changes_between_members_as_percent_of_their_mean_size": 67.3}, "r²SCAN-D4 against ωB97M-V": {"on_each_member's_sign": {"agree": 2, "disagree": 0}, "on_each_pair's_order": {"agree": 1, "disagree": 0}, "mean_difference": -4.2, "mean_absolute_difference_as_percent_of_the_mean_size": 10.4, "mean_absolute_difference_in_changes_between_members_as_percent_of_their_mean_size": 38.9}, "LC-ωPBE-D3(BJ) against ωB97M-V": {"on_each_member's_sign": {"agree": 2, "disagree": 0}, "on_each_pair's_order": {"agree": 1, "disagree": 0}, "mean_difference": -0.3, "mean_absolute_difference_as_percent_of_the_mean_size": 9.4, "mean_absolute_difference_in_changes_between_members_as_percent_of_their_mean_size": 67.3}, "CCSD(T) against ωB97M-V": {"on_each_member's_sign": {"agree": 2, "disagree": 0}, "on_each_pair's_order": {"agree": 1, "disagree": 0}, "mean_difference": 3.35, "mean_absolute_difference_as_percent_of_the_mean_size": 8.3, "mean_absolute_difference_in_changes_between_members_as_percent_of_their_mean_size": 2.7}, "ωB97M-V in C-PCM against ωB97M-V": {"on_each_member's_sign": {"agree": 2, "disagree": 0}, "on_each_pair's_order": {"agree": 1, "disagree": 0}, "mean_difference": 2.0, "mean_absolute_difference_as_percent_of_the_mean_size": 5.0, "mean_absolute_difference_in_changes_between_members_as_percent_of_their_mean_size": 1.8}}}, {"quantity": "the path's highest free energy above the separate reactants at 25 °C, in kJ/mol", "methods_and_checks": ["Each cluster is a free molecule, whose name gives the bond that breaks after a dash, or as atoms 1 and 2 of its SMILES, and one step's rate isn't a film's etch rate. The functionals' values are def2-TZVPD single points by PySCF 2.15.1, in SMD water unless another continuum is named, on B3LYP-D4's structures, which a learned potential proposed, and with B3LYP-D4's vibrations. Any CCSD(T) is Psi4 1.11's DLPNO, with MP2's correction to the basis limit and ωB97M-V's solvation. The separate reactants are the cluster alone, and the etchant with its waters, each at 1 mol/L but for water, which is pure. Every method's barrier is along the path whose top is the lowest found by ωB97M-V, though it may start from a minimum beside that path, and every method's highest free energy is on that same path, which needn't be the lowest by the other methods. These calculations missed their check against measurements. ωB97M-V's barriers are 13 kJ/mol (17%) off on average for molecules in water, and order 49 of 53 clearly different pairs rightly, but its differences are about as far off as the measured ones are large. Against films' etch rates it's 27 kJ/mol (30%) off for Si, Ge and their compounds, and 44 (54%) too low for metals' oxides. It orders only 24 of 35 clear pairs of films rightly, and wrongly makes nitride faster than silica in dilute HF, and Ge slower than Si in H₂O₂.", "The continuum alone hydrates a small ion too weakly, so with few waters the separate reactants lie too high, by tens of kJ/mol where there are none, and the levels above them are too low. The barrier can still be much higher, with so little water to carry a proton or hydrate the group that leaves."], "members": [{"member": "SiF₃–NHSiH₃", "ωB97M-V": 24.0, "PBE0-D3(BJ)": 24.6, "r²SCAN-D4": 19.9, "LC-ωPBE-D3(BJ)": 27.2, "CCSD(T)": 26.4, "ωB97M-V in C-PCM": 26.8}, {"member": "SiF₃–N(SiH₃)₂", "ωB97M-V": 34.4, "PBE0-D3(BJ)": 41.5, "r²SCAN-D4": 33.2, "LC-ωPBE-D3(BJ)": 41.3, "CCSD(T)": 40.7, "ωB97M-V in C-PCM": 35.4}], "agreement": {"margin": 4.0, "all methods": {"on_each_member's_sign": {"agree": 2, "disagree": 0}, "on_each_pair's_order": {"agree": 1, "disagree": 0}}, "PBE0-D3(BJ) against ωB97M-V": {"on_each_member's_sign": {"agree": 2, "disagree": 0}, "on_each_pair's_order": {"agree": 1, "disagree": 0}, "mean_difference": 3.85, "mean_absolute_difference_as_percent_of_the_mean_size": 13.2, "mean_absolute_difference_in_changes_between_members_as_percent_of_their_mean_size": 62.5}, "r²SCAN-D4 against ωB97M-V": {"on_each_member's_sign": {"agree": 2, "disagree": 0}, "on_each_pair's_order": {"agree": 1, "disagree": 0}, "mean_difference": -2.65, "mean_absolute_difference_as_percent_of_the_mean_size": 9.1, "mean_absolute_difference_in_changes_between_members_as_percent_of_their_mean_size": 27.9}, "LC-ωPBE-D3(BJ) against ωB97M-V": {"on_each_member's_sign": {"agree": 2, "disagree": 0}, "on_each_pair's_order": {"agree": 1, "disagree": 0}, "mean_difference": 5.05, "mean_absolute_difference_as_percent_of_the_mean_size": 17.3, "mean_absolute_difference_in_changes_between_members_as_percent_of_their_mean_size": 35.6}, "CCSD(T) against ωB97M-V": {"on_each_member's_sign": {"agree": 2, "disagree": 0}, "on_each_pair's_order": {"agree": 1, "disagree": 0}, "mean_difference": 4.35, "mean_absolute_difference_as_percent_of_the_mean_size": 14.9, "mean_absolute_difference_in_changes_between_members_as_percent_of_their_mean_size": 37.5}, "ωB97M-V in C-PCM against ωB97M-V": {"on_each_member's_sign": {"agree": 2, "disagree": 0}, "on_each_pair's_order": {"agree": 1, "disagree": 0}, "mean_difference": 1.9, "mean_absolute_difference_as_percent_of_the_mean_size": 6.5, "mean_absolute_difference_in_changes_between_members_as_percent_of_their_mean_size": 17.3}}}]}